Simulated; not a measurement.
{"title": "Diffusion of F through Ti₅Si₃, as an interstitial", "series": ["F in silicides, between the sites", "Light impurities in Ti₅Si₃, between the sites"], "method": "Plane-wave PAW DFT in VASP 6.6.1, in a neutral periodic cell of the ideal crystal, of fixed size, with no spin–orbit coupling. The supercells have no spin, though PBEsol tested the guest's main structures for a moment. The learned potentials PET-OMat-S 1.0 and PET-MAD-S 1.6 proposed structures and shaped the optimiser's steps, and give none of the values. r²SCAN relaxed them with quicker settings: a coarse 2×2×2 k-mesh, a smearing of 0.2 eV, a cutoff of 400 eV, and softer PAW datasets, some with fewer semicore shells. Those also gave the guest's force constants, by central differences with the host held still. Its final energies are single points at 500 eV, with the recommended or harder datasets, on a 5×5×4 mesh in the coarse mesh's density (Harris's energy), extrapolated from a smearing of 0.1 eV to none. For those each structure was given any symmetry that it had within 0.1 Å, and stretched to those datasets' lattice, which was relaxed at 800 eV. r²SCAN+rVV10, PBEsol and RPBE gave single points at those structures on the coarse mesh, stretched to each one's own lattice (for r²SCAN+rVV10 only to first order, by the pressure), and take r²SCAN's correction for the mesh and its force constants. Each relaxed its own gases and elements.", "search": "Between them the potentials found 12 forms and tried 49 paths. r²SCAN's runs on those that could matter numbered 13 for single points, 5 for relaxations and 6 for searches for saddles. Each new saddle that converged was followed down to its ends. Twenty random cases were searched again, harder and from another seed but with the same potentials. They gave no path that was over 0.02 eV (1%) lower. The guest may push out a host atom that stays near, but the crystal has no other defect. In a real film, grain boundaries are often much faster than the lattice.", "definitions": "A migration barrier is the highest saddle of the lowest path found on which the guest can travel without end in those directions, over its lowest form. Directions are on the conventional cell's three axes. The diffusivity is a lone interstitial's, from harmonic transition-state theory for each hop found, summed over the crystal's network of them. It counts only the guest's own vibrations, and leaves out the host's, tunnelling, recrossing, expansion, melting and changes of phase. The theory fails where a barrier is under a few kT, and an error of 0.1 eV is 0.75 decades at 400 °C. The activation energy and D₀ are those of the tangent to ln D against 1/kT. The permeability is the interstitials' steady flux times a film's thickness, with 1 bar of each named gas on one side and no guest on the other. It assumes a dilute solution, surfaces in equilibrium with the gases, and that no compound of the guest forms, so under a reactive gas it's only a coefficient, to be scaled down to the guest's real activity. A relaxation volume is the defect's swelling of the crystal at a fixed shape: the rise in the cell's pressure times its volume, over the bulk modulus for an even scaling of the perfect crystal. A free crystal's can differ much where the crystal is anisotropic or its atoms shift under pressure, and a small one even in sign. The strain energy is roughly what the even swelling would release, and hasn't been taken off.", "known_errors": "We found no sound measurement for this sort of guest and host, so these values are unchecked. In tests, a still finer mesh moved barriers by up to 0.04 eV (3%) in eight cases, harder datasets at 600 eV by up to 0.01 eV (1%) in six, and a self-consistent density by as much in five. The fine mesh's own correction can be 0.2 eV (about 10%), so the path that the coarse one chose may not be quite the lowest. The cell's size wasn't tested. Relaxation volumes come from the coarse mesh, and were up to 12% off for five interstitials, and probably about 20% for copper's vacancy, though one doubtful test gave 50%. A hop that seemed to lie well under the highest had only one single point, which can miss its top.", "host": {"name": "Ti₅Si₃", "structure": "Mn₅Si₃ type", "space_group": "P6_3/mcm (193)", "r²SCAN lattice constants, Å": [7.452, 7.452, 5.116], "r²SCAN bulk modulus, under a uniform stretch with no relaxation, GPa": 154, "supercell": "144 sites, about 13 Å or more from their images", "formation energy, eV per atom": {"r²SCAN": -0.81, "r²SCAN+rVV10": -0.82, "PBEsol": -0.83, "RPBE": -0.75}, "r²SCAN mean Bader charges, e": {"Ti": 1.12, "Si": -1.87}}, "traps": "In r²SCAN, the Si vacancy binds this guest by 0.16 eV. Such traps lower the effective diffusivity, but not the steady permeation by interstitials.", "values": {"migration barrier along [0 0 1], eV": {"static": {"r²SCAN": 1.87, "r²SCAN+rVV10": 1.93, "PBEsol": 1.8, "RPBE": 1.57}, "with zero-point energies": {"r²SCAN": 1.87, "r²SCAN+rVV10": 1.93, "PBEsol": 1.8, "RPBE": 1.58}}, "migration barrier in all three dimensions, eV": {"static": {"r²SCAN": 4.44, "r²SCAN+rVV10": 4.48, "PBEsol": 4.23, "RPBE": 4.04}, "with zero-point energies": {"r²SCAN": 4.44, "r²SCAN+rVV10": 4.48, "PBEsol": 4.23, "RPBE": 4.04}}, "agreement": "r²SCAN, r²SCAN+rVV10, PBEsol and RPBE put the lowest static barrier from 1.57 to 1.93 eV, a spread of 19% of r²SCAN's value.", "diffusivity in the fastest direction": {"direction, in r²SCAN at 400 °C": "along [0 0 1]", "log₁₀ D, with D in m²/s": {"100 °C": {"r²SCAN": -32.0, "r²SCAN+rVV10": -32.7, "PBEsol": -31.1, "RPBE": -28.0}, "400 °C": {"r²SCAN": -20.7, "r²SCAN+rVV10": -21.1, "PBEsol": -20.2, "RPBE": -18.5}, "800 °C": {"r²SCAN": -15.5, "r²SCAN+rVV10": -15.7, "PBEsol": -15.2, "RPBE": -14.1}}, "activation energy at 400 °C, eV": {"r²SCAN": 1.87, "r²SCAN+rVV10": 1.93, "PBEsol": 1.81, "RPBE": 1.58}, "log₁₀ D₀ at 400 °C, with D₀ in m²/s": {"r²SCAN": -6.7, "r²SCAN+rVV10": -6.7, "PBEsol": -6.7, "RPBE": -6.7}}, "diffusivity in the slowest direction": {"direction, in r²SCAN at 400 °C": "within the (0 0 1) plane", "log₁₀ D, with D in m²/s": {"100 °C": {"r²SCAN": -65.8, "r²SCAN+rVV10": -66.4, "PBEsol": -62.9, "RPBE": -60.3}, "400 °C": {"r²SCAN": -39.0, "r²SCAN+rVV10": -39.4, "PBEsol": -37.5, "RPBE": -35.9}, "800 °C": {"r²SCAN": -26.6, "r²SCAN+rVV10": -26.8, "PBEsol": -25.6, "RPBE": -24.6}}, "activation energy at 400 °C, eV": {"r²SCAN": 4.45, "r²SCAN+rVV10": 4.49, "PBEsol": 4.24, "RPBE": 4.05}, "log₁₀ D₀ at 400 °C, with D₀ in m²/s": {"r²SCAN": -5.7, "r²SCAN+rVV10": -5.7, "PBEsol": -5.7, "RPBE": -5.6}}, "log₁₀ of the permeability in the fastest direction, in atoms m⁻¹ s⁻¹": {"under F₂": {"100 °C": {"r²SCAN": 49.2, "r²SCAN+rVV10": 50.0, "PBEsol": 45.9, "RPBE": 42.0}, "400 °C": {"r²SCAN": 35.0, "r²SCAN+rVV10": 35.4, "PBEsol": 33.1, "RPBE": 31.0}, "800 °C": {"r²SCAN": 28.5, "r²SCAN+rVV10": 28.8, "PBEsol": 27.3, "RPBE": 26.0}}, "under HF and H₂": {"100 °C": {"r²SCAN": 11.8, "r²SCAN+rVV10": 12.6, "PBEsol": 8.7, "RPBE": 6.2}, "400 °C": {"r²SCAN": 14.1, "r²SCAN+rVV10": 14.6, "PBEsol": 12.4, "RPBE": 11.0}, "800 °C": {"r²SCAN": 15.3, "r²SCAN+rVV10": 15.6, "PBEsol": 14.2, "RPBE": 13.3}}}}, "the lowest form, in r²SCAN": {"form": "The guest lies 2.26 Å from the nearest site, which is one of Ti.", "guest's nearest atoms' distances, Å": {"Ti": [2.31, 2.31, 2.31, 2.31, 2.31, 2.31]}, "guest's Bader charge, e": -0.87, "guest's Bader volume, Å³": 10.0, "quanta of the guest's vibrations, meV": [29, 30, 30], "relaxation volume, Å³": 1.1, "strain energy of the fixed cell, eV": 0.0, "atoms around the guest (x y z from it, Å)": "Ti 0.95 1.64 -1.31; Ti -1.90 0.00 -1.31; Ti 0.95 -1.64 -1.31; Ti -0.95 1.64 1.31; Ti 1.90 0.00 1.31; Ti -0.95 -1.64 1.31; Si -1.47 2.55 -1.31; Si 2.95 0.00 -1.31; Si -1.47 -2.55 -1.31; Si 1.47 2.55 1.31; Si -2.95 0.00 1.31; Si 1.47 -2.55 1.31"}, "the highest saddle for travel along [0 0 1], in r²SCAN": {"on a hop in which": "the guest moves 2.56 Å", "form": "The guest lies 1.86 Å from the nearest site, which is one of Ti.", "guest's nearest atoms' distances, Å": {"Ti": [2.02, 2.02, 2.02]}, "guest's Bader charge, e": -0.86, "guest's Bader volume, Å³": 10.4, "quanta of the guest's vibrations across the path, meV": [45, 45], "relaxation volume, Å³": 9.6, "strain energy of the fixed cell, eV": 0.02, "atoms around the guest (x y z from it, Å)": "Ti -1.01 1.75 0.00; Ti 2.02 0.00 0.00; Ti -1.01 -1.75 0.00; Si 1.49 2.59 0.00; Si -2.99 0.00 0.00; Si 1.49 -2.59 0.00; Ti 0.95 1.65 -2.64; Ti -1.90 0.00 -2.64; Ti 0.95 -1.65 -2.64; Ti 0.95 1.65 2.64; Ti -1.90 0.00 2.64; Ti 0.95 -1.65 2.64"}, "the highest saddle for travel in all three dimensions, in r²SCAN": {"on a hop in which": "the guest moves 1.51 Å", "form": "The guest lies 1.36 Å from the nearest site, which is one of Si.", "guest's nearest atoms' distances, Å": {"Si": [1.84, 2.28], "Ti": [2.05, 2.17, 2.17]}, "guest's Bader charge, e": -0.98, "guest's Bader volume, Å³": 8.7, "quanta of the guest's vibrations across the path, meV": [37, 44], "relaxation volume, Å³": 9.8, "strain energy of the fixed cell, eV": 0.02, "atoms around the guest (x y z from it, Å)": "Si 0.71 1.22 1.17; Ti -0.93 -1.62 0.83; Ti -1.68 1.28 -0.47; Ti 1.95 -0.82 -0.47; Si -0.30 -0.52 -2.19; Ti 1.09 1.89 -1.76; Ti -1.76 1.36 2.12; Ti 2.06 -0.85 2.12; Si 1.20 -2.98 0.78; Si -3.19 -0.45 0.78; Si -0.25 -0.43 3.30; Ti 0.12 -3.00 -1.79; Ti -2.66 -1.40 -1.79"}, "path": {"about": "These hops can be repeated without end, with any steps between forms that differ by under 0.35 Å, which are taken to have no barrier and aren't listed. Energies here are r²SCAN's with the quicker settings, which can be 0.1 eV or more off, over form A, which is the lowest. A form with no energy wasn't fully relaxed in DFT, and its shape may be a learned potential's.", "forms": {"A": {"energy, eV": 0.0, "form": "The guest lies 2.26 Å from the nearest site, which is one of Ti.", "guest's nearest atoms' distances, Å": {"Ti": [2.31, 2.31, 2.31, 2.31, 2.31, 2.31]}}}, "hops": [{"from": "A", "to": "A", "in which": "the guest moves 2.56 Å", "top, eV": 1.79}]}, "run_times": ["a perfect crystal, relaxed in r²SCAN in VASP, 4 runs (2 to 16 atoms): 74 to 978 s each on 32 vCPUs (AMD EPYC, Intel Xeon).", "a perfect crystal, relaxed in PBEsol in VASP, 3 runs (2 to 16 atoms): 35 to 605 s each on 32 vCPUs (AMD EPYC).", "a perfect crystal, relaxed in RPBE in VASP, 3 runs (2 to 16 atoms): 33 to 702 s each on 32 vCPUs (AMD EPYC, Intel Xeon).", "a perfect crystal, relaxed in r²SCAN+rVV10 in VASP, 3 runs (2 to 16 atoms): 77 to 1,237 s each on 32 vCPUs (AMD EPYC).", "a reference gas, relaxed in r²SCAN in VASP, with its vibrations, 3 runs (2 atoms): 197 to 355 s each on 16 vCPUs (AMD EPYC, Intel Xeon).", "a reference gas, relaxed in PBEsol in VASP, with its vibrations, 3 runs (2 atoms): 142 to 195 s each on 16 vCPUs (AMD EPYC, Intel Xeon).", "a reference gas, relaxed in RPBE in VASP, with its vibrations, 3 runs (2 atoms): 90 to 153 s each on 16 vCPUs (AMD EPYC).", "a reference gas, relaxed in r²SCAN+rVV10 in VASP, with its vibrations, 3 runs (2 atoms): 550 to 829 s each on 16 vCPUs (AMD EPYC).", "single points in r²SCAN and r²SCAN+rVV10 in VASP, with Bader charges by critic2, and r²SCAN's levels on the fine mesh, 7 runs (144 to 145 atoms): 5,542 to 26,802 s each on 32 vCPUs (AMD EPYC, Intel Xeon).", "a PBEsol single point in VASP, on the coarse mesh, 7 runs (144 to 145 atoms): 1,700 to 2,103 s each on 16 vCPUs (AMD EPYC).", "a RPBE single point in VASP, on the coarse mesh, 7 runs (144 to 145 atoms): 1,474 to 5,754 s each on 16 vCPUs (AMD EPYC, Intel Xeon).", "a search for forms and paths with the learned potential PET-OMat-S 1.0, which only proposes structures (145 atoms): 762 s on 8 vCPUs (AMD EPYC).", "a search for forms and paths with the learned potential PET-MAD-S 1.6, which only proposes structures (145 atoms): 1,257 s on 8 vCPUs (AMD EPYC).", "the choice of the next runs, with any further paths from the learned potential PET-OMat-S 1.0, 9 runs: 1 to 245 s each on 4 vCPUs (AMD EPYC).", "a r²SCAN single point in VASP, to screen a proposed structure, 13 runs (145 atoms): 1,130 to 2,336 s each on 16 vCPUs (AMD EPYC, Intel Xeon).", "a r²SCAN relaxation in VASP, with the guest's force constants, 5 runs (145 atoms): 3,274 to 13,123 s each on 32 vCPUs (AMD EPYC).", "a r²SCAN search for a saddle in VASP, with the guest's force constants and a descent to its ends, 6 runs (145 atoms): 3,570 to 27,722 s each on 32 vCPUs (AMD EPYC, Intel Xeon).", "PBEsol single points in VASP, with and without spin, 2 runs (145 atoms): 5,188 to 6,925 s each on 16 vCPUs (AMD EPYC)."]}